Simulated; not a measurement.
{"series": "Clusters of 3 Mo atoms", "what_changes": "the substrate", "about": "These values are gathered from the members' own records, and the series may have further members that aren't given here. A pair of members is compared in the methods that have both. The methods disagree on it if two put it in opposite orders, each by more than any stated margin, and it's otherwise too close to tell if one is within that margin. Signs are counted likewise. A percentage is null where the mean size is within the margin. Agreement between methods doesn't show that they're right.", "quantities": [{"quantity": "binding per atom, against lone adatoms, in eV", "methods_and_checks": ["Slab DFT in our DFT code, on the lowest flat and heaped clusters that a search with learned potentials and DFT found. Each semilocal method relaxed those, and any hybrid's or VASP's values are single points. A positive binding is a gain. One that breaks or much stretches a bond of the slab counts as reacted, and is used only where no other was found, or where most clusters react. A cluster is heaped if an atom sits on top of others, or stands over 1.2 Å above one and clearly further from the slab, so an upright one counts. Any other is called flat, and can be tilted, puckered or even three-dimensional. Either may be a saddle. This method missed our own marks against measurements. In r²SCAN+rVV10, dimers' binding on metals had a median error of 47% (0.09 eV; always guessing the measured median gives 34%), too strong in 6 of 14, with the right sign in 10 of 11 changes over 0.1 eV. Lone atoms' binding, nearly all on metals, had a median error of 26% (0.53 eV; always guessing the measured median gives 15%), too strong in 21 of 26, with the right sign in 48 of 62 changes over 0.1 eV. Whether the flat cluster of six is the lower gave the observed wetting in 50 of 59 pairs, and wrongly said 'wets' in 9 and 'does not wet' in 0, while guessing that metals alone are wetted gets 50. No nitride, silica or passivated face was among these. The search can miss a form's lowest cluster, and the slab, its mesh or a sheet's cell can be too small. A search of twice the effort from another seed, on 25 random pairs whose surface mostly stays intact, ended over 0.1 eV lower for 8 of 129 structures and as much higher for 1 (by at most 1.2 eV, or 11% of that one's binding against free atoms). It found 6 forms that the first hadn't, and missed 3. With a denser mesh (and a metal one layer thicker) or a wider sheet, the binding per atom of 12 clusters of four against free atoms moved by at most 0.09 eV (2%). Heaped less flat moved by at most 0.11 eV (10% of its mean size), but for one case whose new search missed the lowest heap, by 2.0 eV."], "members": [{"member": "4H-SiC(0001), with one H on each top Si atom", "note": "In PBEsol its lone adatom is another, from a wider search. The surface reacts, and a lower structure may well have been missed.", "r²SCAN+rVV10": 1.91, "PBEsol": 1.68, "rev-vdW-DF2": 2.06}, {"member": "Ag(111)", "r²SCAN+rVV10": 1.29, "RPBE": 1.69, "PBEsol": 2.19}, {"member": "Al(111)", "note": "A reacted structure lies 2.2 eV lower in r²SCAN+rVV10. Its own record lists doubts.", "r²SCAN+rVV10": 1.23, "RPBE": 1.22, "PBEsol": 1.4}, {"member": "Co(0001)", "RPBE": 0.8, "r²SCAN+rVV10": 0.94}, {"member": "Cu(100)", "r²SCAN+rVV10": 1.24, "RPBE": 1.52, "PBEsol": 1.88}, {"member": "Cu(111)", "RPBE": 1.6, "PBEsol": 2.06}, {"member": "Ir(111)", "r²SCAN+rVV10": 0.32, "RPBE": 0.29, "PBEsol": 0.38}, {"member": "Mo(110)", "r²SCAN+rVV10": 0.27, "RPBE": 0.24, "PBEsol": 0.31}, {"member": "Mo(110), with half a layer of O in threefold hollows (2×1)", "note": "The surface reacts, and a lower structure may well have been missed.", "r²SCAN+rVV10": 1.24, "RPBE": 1.12, "PBEsol": 1.25}, {"member": "Pt(111)", "note": "Its own record lists doubts.", "r²SCAN+rVV10": 0.44, "RPBE": 0.38, "PBEsol": 0.56}, {"member": "Rh(111)", "note": "Its own record lists doubts.", "PBEsol": 0.36, "r²SCAN+rVV10": 0.34, "RPBE": 0.31}, {"member": "Ru(0001)", "r²SCAN+rVV10": -0.02, "RPBE": 0.0, "PBEsol": 0.05}, {"member": "Ru(0001), with a full layer of H in fcc hollows", "note": "The surface reacts, and a lower structure may well have been missed.", "r²SCAN+rVV10": 1.54, "RPBE": 1.58, "PBEsol": 1.5}, {"member": "Ru(0001), with a quarter layer of O in hcp hollows (2×2)", "note": "A reacted structure lies 4.9 eV lower in r²SCAN+rVV10. Its own record lists doubts.", "r²SCAN+rVV10": 0.68, "RPBE": 0.71, "PBEsol": 0.73}, {"member": "Si(100)-(2×1), with one Cl on each dimer atom", "note": "In r²SCAN+rVV10 the lone adatom has sunk into the surface, while 3 of the 3 atoms of the cluster that the energies use lie over 1.5 Å higher. So its bindings against lone adatoms include the cost of bringing those up, and don't say how atoms bind when they meet on top of the surface. In rev-vdW-DF2 its lone adatom is another, from a wider search. The surface reacts, and a lower structure may well have been missed.", "r²SCAN+rVV10": 1.32, "PBEsol": 1.0, "rev-vdW-DF2": 1.26}, {"member": "Si(100)-(2×1), with one H on each dimer atom", "note": "In r²SCAN+rVV10 the lone adatom has sunk into the surface, while 2 of the 3 atoms of the cluster that the energies use lie over 1.5 Å higher. So its bindings against lone adatoms include the cost of bringing those up, and don't say how atoms bind when they meet on top of the surface. The surface reacts, and a lower structure may well have been missed.", "r²SCAN+rVV10": 0.34, "PBEsol": 0.32, "rev-vdW-DF2": 0.51}, {"member": "Si(100)-(2×1), with one OH and one H on each dimer, and every OH on the same side of the row", "note": "The surface reacts, and a lower structure may well have been missed.", "r²SCAN+rVV10": 0.28, "PBEsol": 0.36, "rev-vdW-DF2": 0.47}, {"member": "Si(111), with one H on each top Si atom", "note": "In r²SCAN+rVV10 the lone adatom has sunk into the surface, while 3 of the 3 atoms of the cluster that the energies use lie over 1.5 Å higher. So its bindings against lone adatoms include the cost of bringing those up, and don't say how atoms bind when they meet on top of the surface. The surface reacts, and a lower structure may well have been missed.", "r²SCAN+rVV10": 0.91, "PBEsol": 0.34, "rev-vdW-DF2": 0.91}, {"member": "Ta(110)", "r²SCAN+rVV10": 0.37, "RPBE": 0.32, "PBEsol": 0.43}, {"member": "Ti(0001)", "note": "A reacted structure lies 0.9 eV lower in PBEsol. Its own record lists doubts.", "PBEsol": 0.47, "r²SCAN+rVV10": 0.63, "RPBE": 0.51}, {"member": "TiN(111), with a full layer of F in the places of the next N", "note": "A reacted structure lies 3.0 eV lower in r²SCAN+rVV10. Its own record lists doubts.", "r²SCAN+rVV10": 1.62, "RPBE": 2.01, "PBEsol": 2.78}, {"member": "TiN(111), with a full layer of NH in the places of the next N", "note": "A reacted structure lies 3.8 eV lower in r²SCAN+rVV10. Its own record lists doubts.", "r²SCAN+rVV10": 0.55, "RPBE": 0.57, "PBEsol": 0.34}, {"member": "TiN(111), with a full layer of O in the places of the next N", "r²SCAN+rVV10": 0.4, "RPBE": 0.52, "PBEsol": 0.16}, {"member": "TiN(111), with a full layer of O in the places of the next N, and H on one O in three", "note": "Its flat form's atoms differ in height by 1.2 Å, so that form isn't a level layer. A reacted structure lies 2.0 eV lower in r²SCAN+rVV10. Its own record lists doubts.", "r²SCAN+rVV10": 1.23, "RPBE": 1.35, "PBEsol": 1.01}, {"member": "W(110)", "r²SCAN+rVV10": 0.15, "RPBE": 0.13, "PBEsol": 0.23}, {"member": "W(110), with half a layer of O in threefold hollows (2×1)", "note": "The surface reacts, and a lower structure may well have been missed.", "r²SCAN+rVV10": 1.24, "RPBE": 1.11, "PBEsol": 1.24}, {"member": "a free monolayer of MoS₂, with one top S in 16 missing", "note": "The lone adatom sits in the cell's one vacancy, so a binding against lone adatoms or smaller clusters sets one cluster on one vacancy against parts that each have their own. It's far weaker than the binding of an atom that arrives over the perfect sheet, and a negative value doesn't mean that the atoms repel. Its flat form's atoms differ in height by 1.4 Å, so that form isn't a level layer. A reacted structure lies 2.1 eV lower in r²SCAN+rVV10. Its own record lists doubts.", "r²SCAN+rVV10": -0.2, "PBEsol": 0.15, "rev-vdW-DF2": 0.08}, {"member": "bare AlN(10-10)", "r²SCAN+rVV10": 1.36, "PBEsol": 1.7, "rev-vdW-DF2": 1.66}, {"member": "bare C54-TiSi₂(001)", "note": "A reacted structure lies 2.4 eV lower in r²SCAN+rVV10. Its own record lists doubts.", "r²SCAN+rVV10": 0.55, "RPBE": 0.53, "PBEsol": 0.59}, {"member": "bare GaAs(110)", "note": "The surface reacts, and a lower structure may well have been missed.", "r²SCAN+rVV10": 0.91, "PBEsol": 0.76, "rev-vdW-DF2": 0.76}, {"member": "bare GaN(10-10)", "note": "A reacted structure lies 0.8 eV lower in r²SCAN+rVV10. Its own record lists doubts.", "r²SCAN+rVV10": 1.0, "PBEsol": 1.3, "rev-vdW-DF2": 1.13}, {"member": "bare InP(110)", "note": "The cluster that the energies use lies wholly beneath the slab's top layer, so they say nothing of how the metal binds to this surface or wets it. The surface reacts, and a lower structure may well have been missed.", "r²SCAN+rVV10": 0.88, "PBEsol": 0.84}, {"member": "bare IrO₂(110)", "note": "A reacted structure lies 1.7 eV lower in r²SCAN+rVV10. Its own record lists doubts.", "r²SCAN+rVV10": 0.34, "RPBE": 0.42, "PBEsol": 0.54}, {"member": "bare MgO(100)", "r²SCAN+rVV10": 1.66, "PBEsol": 2.81, "rev-vdW-DF2": 2.59}, {"member": "bare NiAl(110)", "note": "A reacted structure lies 0.5 eV lower in r²SCAN+rVV10. In RPBE its lone adatom is another, from a wider search. Its own record lists doubts.", "r²SCAN+rVV10": 1.18, "RPBE": 1.37}, {"member": "bare NiSi(010), in the setting Pnma, whose b is the shortest axis", "note": "The surface reacts, and a lower structure may well have been missed.", "r²SCAN+rVV10": 0.33, "RPBE": 0.44}, {"member": "bare RuAl(110)", "note": "Its own record lists doubts.", "PBEsol": 0.19, "r²SCAN+rVV10": 0.22, "RPBE": 0.28}, {"member": "bare RuO₂(110)", "note": "A reacted structure lies 3.8 eV lower in PBEsol. In r²SCAN+rVV10 and RPBE its lone adatom is another, from a wider search. Its own record lists doubts.", "PBEsol": 0.92, "r²SCAN+rVV10": 0.67}, {"member": "bare Si(100), with buckled dimers (p(2×2))", "note": "Its flat form's atoms differ in height by 1.8 Å, so that form isn't a level layer. Its own record lists doubts.", "r²SCAN+rVV10": 0.42, "PBEsol": 0.13, "rev-vdW-DF2": 0.34}, {"member": "bare Si₀.₅Ge₀.₅(100), with buckled dimers (p(2×2))", "note": "Its flat form's atoms differ in height by 1.4 Å, so that form isn't a level layer. A reacted structure lies 0.6 eV lower in r²SCAN+rVV10. Its own record lists doubts.", "r²SCAN+rVV10": 0.55, "rev-vdW-DF2": 0.77}, {"member": "bare TaC(100)", "r²SCAN+rVV10": 1.16, "RPBE": 1.19, "PBEsol": 1.38}, {"member": "bare TiC(100)", "note": "Its own record lists doubts.", "r²SCAN+rVV10": 0.68, "RPBE": 0.72, "PBEsol": 0.78}, {"member": "bare TiN(100)", "r²SCAN+rVV10": 1.46, "RPBE": 1.54, "PBEsol": 1.73}, {"member": "bare TiN(111), ending in Ti", "note": "Its own record lists doubts.", "PBEsol": 0.84, "r²SCAN+rVV10": 0.78, "RPBE": 0.76}, {"member": "bare WC(0001), ending in W", "r²SCAN+rVV10": 0.27, "RPBE": 0.25, "PBEsol": 0.35}, {"member": "bare ZrN(100)", "r²SCAN+rVV10": 1.01, "RPBE": 1.03, "PBEsol": 1.19}, {"member": "bare bixbyite In₂O₃(111)", "note": "The cluster that the energies use lies wholly beneath the slab's top layer, so they say nothing of how the metal binds to this surface or wets it. The surface reacts, and a lower structure may well have been missed.", "r²SCAN+rVV10": -0.93, "PBEsol": -1.14, "rev-vdW-DF2": -1.11}, {"member": "bare cubic TaN(100), distorted", "note": "Its own record lists doubts.", "PBEsol": 1.17, "r²SCAN+rVV10": 1.03, "RPBE": 1.01}, {"member": "bare hexagonal La₂O₃(0001)", "r²SCAN+rVV10": 2.14, "PBEsol": 2.89, "rev-vdW-DF2": 2.61}, {"member": "bare monoclinic HfO₂(-111)", "note": "Its flat form's atoms differ in height by 1.0 Å, so that form isn't a level layer. Its own record lists doubts.", "r²SCAN+rVV10": 1.91, "PBEsol": 2.76, "rev-vdW-DF2": 2.52}, {"member": "bare monoclinic WO₃(001)", "note": "Its heaped form reaches 1.7 Å deeper than the flat one, into the surface or a hollow of it, and so isn't a mound on top. A reacted structure lies 0.6 eV lower in r²SCAN+rVV10. Its own record lists doubts.", "r²SCAN+rVV10": -0.33, "PBEsol": -0.36, "rev-vdW-DF2": -0.19}, {"member": "bare monoclinic ZrO₂(-111)", "note": "Its flat form's atoms differ in height by 1.0 Å, so that form isn't a level layer. Its own record lists doubts.", "r²SCAN+rVV10": 1.83, "PBEsol": 2.09, "rev-vdW-DF2": 2.08}, {"member": "bare rutile TiO₂(110)", "note": "Its own record lists doubts.", "r²SCAN+rVV10": 0.99, "PBEsol": 1.37}, {"member": "bare tetragonal W₂N(001), of the β-Mo₂N type", "note": "A reacted structure lies 1.7 eV lower in PBEsol. Its own record lists doubts.", "PBEsol": 0.53, "r²SCAN+rVV10": 0.54, "RPBE": 0.46}, {"member": "bare α-Al₂O₃(0001)", "note": "Its flat form's atoms differ in height by 1.6 Å, so that form isn't a level layer.", "r²SCAN+rVV10": 1.79, "PBEsol": 2.58, "rev-vdW-DF2": 2.4}, {"member": "bare α-MoO₃(010)", "note": "Its heaped form reaches 2.0 Å deeper than the flat one, into the surface or a hollow of it, and so isn't a mound on top. Its own record lists doubts.", "r²SCAN+rVV10": 0.27, "PBEsol": 0.47, "rev-vdW-DF2": 0.38}, {"member": "bare β-Mo₂N(001)", "note": "Its own record lists doubts.", "PBEsol": 0.57, "r²SCAN+rVV10": 0.64, "RPBE": 0.68}, {"member": "bare β-Si₃N₄(0001)", "note": "Its heaped form reaches 1.7 Å deeper than the flat one, into the surface or a hollow of it, and so isn't a mound on top. Its own record lists doubts.", "r²SCAN+rVV10": 0.04, "PBEsol": 0.2, "rev-vdW-DF2": 0.22}, {"member": "bare θ-TaN(0001), ending in Ta", "note": "Its own record lists doubts.", "PBEsol": 0.43, "r²SCAN+rVV10": 0.33, "RPBE": 0.31}, {"member": "chlorinated monoclinic HfO₂(-111), with 2.3 terminal Cl and 6.9 bridging Cl per nm²", "note": "The surface reacts, and a lower structure may well have been missed.", "r²SCAN+rVV10": 1.61, "PBEsol": 1.59, "rev-vdW-DF2": 1.53}, {"member": "fluorinated α-Al₂O₃(0001), with 15.3 bridging F per nm²", "note": "Its flat form's atoms differ in height by 1.1 Å, so that form isn't a level layer.", "r²SCAN+rVV10": 1.37, "PBEsol": 2.53, "rev-vdW-DF2": 2.33}, {"member": "graphene", "note": "In PBEsol and rev-vdW-DF2 its lone adatom is another, from a wider search. Its own record lists doubts.", "r²SCAN+rVV10": 1.74, "PBEsol": 2.48, "rev-vdW-DF2": 2.58}, {"member": "hydroxylated monoclinic HfO₂(-111), with 2.3 terminal OH and 2.3 bridging OH per nm²", "note": "Its own record lists doubts.", "r²SCAN+rVV10": 1.61, "PBEsol": 1.91, "rev-vdW-DF2": 1.91}, {"member": "hydroxylated α-Al₂O₃(0001), with 15.3 bridging OH per nm²", "note": "Its flat form's atoms differ in height by 1.1 Å, so that form isn't a level layer. Its own record lists doubts.", "r²SCAN+rVV10": 1.57, "PBEsol": 2.76, "rev-vdW-DF2": 2.53}, {"member": "monolayer 1T-HfS₂", "note": "A reacted structure lies 1.9 eV lower in r²SCAN+rVV10. Its own record lists doubts.", "r²SCAN+rVV10": 0.08, "PBEsol": -0.07, "rev-vdW-DF2": 0.05}, {"member": "monolayer 1T-PtSe₂", "note": "Its flat form's atoms differ in height by 1.6 Å, so that form isn't a level layer. A reacted structure lies 5.7 eV lower in r²SCAN+rVV10. Its own record lists doubts.", "r²SCAN+rVV10": 1.25, "PBEsol": 1.52, "rev-vdW-DF2": 1.47}, {"member": "monolayer MoSe₂", "note": "Its flat form's atoms differ in height by 1.1 Å, so that form isn't a level layer. A reacted structure lies 3.5 eV lower in r²SCAN+rVV10. In PBEsol and rev-vdW-DF2 its lone adatom is another, from a wider search. Its own record lists doubts.", "r²SCAN+rVV10": 1.37, "rev-vdW-DF2": 2.03}, {"member": "monolayer MoS₂", "note": "Its flat form's atoms differ in height by 1.0 Å, so that form isn't a level layer. Its own record lists doubts.", "r²SCAN+rVV10": 1.41}, {"member": "monolayer MoTe₂", "note": "In r²SCAN+rVV10 the lone adatom has sunk into the surface, while 3 of the 3 atoms of the cluster that the energies use lie over 1.5 Å higher. So its bindings against lone adatoms include the cost of bringing those up, and don't say how atoms bind when they meet on top of the surface. Its flat form's atoms differ in height by 1.1 Å, so that form isn't a level layer. A reacted structure lies 8.0 eV lower in r²SCAN+rVV10. Its own record lists doubts.", "r²SCAN+rVV10": -0.85, "PBEsol": -0.56, "rev-vdW-DF2": -0.66}, {"member": "monolayer WSe₂", "note": "Its flat form's atoms differ in height by 1.1 Å, so that form isn't a level layer. Its own record lists doubts.", "r²SCAN+rVV10": 1.46}, {"member": "monolayer WS₂", "note": "Its flat form's atoms differ in height by 1.0 Å, so that form isn't a level layer. In rev-vdW-DF2 its lone adatom is another, from a wider search. Its own record lists doubts.", "r²SCAN+rVV10": 1.49}, {"member": "monolayer h-BN", "r²SCAN+rVV10": 1.68, "PBEsol": 2.88, "rev-vdW-DF2": 2.56}, {"member": "α-cristobalite SiO₂(101) with 2.4 OSiMe₃ and 2.4 OH per nm²", "note": "A reacted structure lies 2.5 eV lower in r²SCAN+rVV10. Its own record lists doubts.", "r²SCAN+rVV10": 1.51, "PBEsol": 2.71, "rev-vdW-DF2": 2.4}, {"member": "α-cristobalite SiO₂(101) with 4.9 Cl per nm²", "note": "Its flat form's atoms differ in height by 1.2 Å, so that form isn't a level layer. A reacted structure lies 4.1 eV lower in r²SCAN+rVV10. Its own record lists doubts.", "r²SCAN+rVV10": 1.42, "PBEsol": 2.63, "rev-vdW-DF2": 2.34}, {"member": "α-cristobalite SiO₂(101) with 4.9 F per nm²", "note": "Its flat form's atoms differ in height by 1.1 Å, so that form isn't a level layer. A reacted structure lies 1.1 eV lower in r²SCAN+rVV10. Its own record lists doubts.", "r²SCAN+rVV10": 1.66, "PBEsol": 2.86, "rev-vdW-DF2": 2.55}, {"member": "α-cristobalite SiO₂(101) with 4.9 NH₂ per nm²", "note": "A reacted structure lies 1.4 eV lower in r²SCAN+rVV10. Its own record lists doubts.", "r²SCAN+rVV10": 1.6, "PBEsol": 2.82, "rev-vdW-DF2": 2.52}, {"member": "α-cristobalite SiO₂(101) with 4.9 Si–CH₃ per nm²", "note": "A reacted structure lies 1.0 eV lower in r²SCAN+rVV10. Its own record lists doubts.", "r²SCAN+rVV10": 1.47, "PBEsol": 2.62, "rev-vdW-DF2": 2.35}, {"member": "α-cristobalite SiO₂(101) with 4.9 Si–H per nm²", "note": "A reacted structure lies 3.5 eV lower in r²SCAN+rVV10. Its own record lists doubts.", "r²SCAN+rVV10": 1.44}, {"member": "α-cristobalite SiO₂(101) with 4.9 single silanols per nm²", "note": "Its flat form's atoms differ in height by 1.0 Å, so that form isn't a level layer. A reacted structure lies 2.3 eV lower in r²SCAN+rVV10. Its own record lists doubts.", "r²SCAN+rVV10": 1.57, "PBEsol": 2.83, "rev-vdW-DF2": 2.58}, {"member": "β-Si₃N₄(10-10) with 4.5 NH₂ and 4.5 NH per nm²", "note": "Its flat form's atoms differ in height by 1.2 Å, so that form isn't a level layer. A reacted structure lies 1.5 eV lower in r²SCAN+rVV10. Its own record lists doubts.", "r²SCAN+rVV10": 1.68, "PBEsol": 2.81, "rev-vdW-DF2": 2.6}, {"member": "θ-TaN(0001), with a full layer of NH in the places of the next N", "note": "A reacted structure lies 2.5 eV lower in PBEsol. Its own record lists doubts.", "PBEsol": 0.74, "r²SCAN+rVV10": 0.53, "RPBE": 0.87}]}, {"quantity": "energy per atom over the bulk metal, in eV"}, {"quantity": "heaped less flat, for the whole cluster (positive if flat is lower), in eV"}]}